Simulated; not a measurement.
{"property": "binding of a point defect to a dislocation", "host": "Pt", "host_structure": "fcc", "dislocation": "1/2⟨110⟩ 60° dislocation", "burgers_vector": "1/2⟨110⟩, 2.77 Å long", "line": "⟨110⟩", "glide_plane": "{111}", "defect": "Hf in place of Pt", "series": ["Substitutes for Pt, and its vacancy, at the 1/2⟨110⟩ 60° dislocation in Pt, by defect", "Hf in place of Pt at the dislocations of Pt, by dislocation", "Substitutional Hf at the 1/2⟨110⟩ 60° dislocation in fcc elements, by host"], "definition": "The defect's energy in the perfect crystal less that at its best place found at the core, each over the same cell without it, so that a positive value means attraction. The defect is defined by the atoms added and removed, and may take any shape.", "cell": "A periodic cell of 630 atoms, 8.3 Å long along the line, has two straight dislocations of opposite sign. Each lies 22 Å from the nearest other, and the cell was strained to cancel its mean normal stresses across the line, which leaves shear stresses of up to 0.9 GPa. Like dislocations repeat every 42 Å on a glide plane, which makes a split or spread core narrower than a lone one. One dislocation takes the defect.", "method": "Plane-wave PAW DFT in our DFT code, at 0 K, with no vibrations or spin–orbit coupling. Every run has a cutoff of 330 eV (the middle of its fade, and below the program's default for many elements), with our DFT code's larger frozen core for Pt, and Gaussian smearing of 0.25 eV. PBEsol relaxed the structures, at its own lattice. The values in r²SCAN and RPBE are single points on those, scaled to each one's own volume. Each supercell's energy follows our DFT code's search for lower electronic states, magnetic ones included. The reference is a perfect supercell of 243 atoms with the same length along the line. Forces are under 0.02 eV/Å, with the atoms over 11 Å across the line from the defect held, on a 1×1×2 k-mesh that is shifted by a quarter step. Half-shifted meshes of 2×2×8 and 3×3×8 in the two cells, run from the same moments with no new search, change PBEsol's binding by -0.03 eV, which is added to each method's value. They also decide between places within 0.08 eV.", "search": "At the core the learned potential PET-MAD made 37 relaxations, from unlike sites and from random leaps. DFT relaxed 6 structures: the lowest of those and some sites picked for their strain or bonding. The perfect crystal was searched likewise, with 1 in DFT.", "known_errors": "This kind of calculation narrowly missed its check against measurements. r²SCAN gave 9 of 13 bindings within a factor of 1.5 (median error 18%), while H in Al, N in Fe, O in Ta and Ag in Al were 36 to 70% too weak. Differences between like cases had 13 of 16 signs right, but a median error of 53%, where 50% was allowed. That covers only the hosts Al, Fe, Ni, Cu, Ag, Ta and W. In a test with embedded-atom potentials, this cell bound a vacancy 15% more strongly in Al and 26% more strongly in Cu than a cell over twice as wide. In 5 DFT repeats, a line at least half as long again changed the binding by 0.015 eV (3%) on average. In 11 random cases, a search twice as wide and from another seed changed none by over 0.03 eV (3%). On nine bindings in Al, Cu, Mo and W, eight of them in smaller cells, r²SCAN in VASP differed by 0.012 eV (2%) on average, and by at most 0.035 eV (9%). On 27 in Al, Nb and Ta it differed by 0.029 eV (4%) on average, and most for Fe, whose moments differed too: by 0.12 eV (14%) in Ta, and by 0.23 eV in Nb, where our DFT code found no binding. In 58 tests of r²SCAN, PBEsol and RPBE on small cells, these settings gave forces within 0.5% of those at 600 eV with the default cores.", "binding_energy_eV": {"PBEsol": 0.24, "r²SCAN": 0.2, "RPBE": 0.2}, "agreement": "All find attraction. They span 0.04 eV, or 19% of their mean size.", "by_place": {"about": "PBEsol's binding at each unlike place that it relaxed, on the relaxations' mesh, plus the finer meshes' change of the best place's binding. So the other rows can be 0.1 eV off.", "columns": ["x from the core's middle (Å)", "y", "the clean site's volume (% over the crystal's)", "nearest atoms", "binding (eV)"], "rows": [[-2.6, 4.0, 2.7, "12 Pt at 2.71–2.93 Å", 0.24], [1.0, 1.9, 7.7, "12 Pt at 2.70–3.23 Å", 0.19], [-4.2, 1.9, 5.8, "13 Pt at 2.70–3.20 Å", 0.18], [-7.7, -11.7, -0.2, "12 Pt at 2.75–2.79 Å", -0.04, "between the dislocations"], [2.6, -0.2, -0.4, "12 Pt at 2.64–2.91 Å", -0.37], [-2.1, -0.3, -1.8, "12 Pt at 2.64–3.07 Å", -0.46]]}, "structures_in_PBEsol": {"about": "Of the main states. Atoms are given in Å from the guest, with z along the line, and at the core y normal to {111}. The crystal's nearest neighbours are 2.77 Å apart. A Löwdin charge depends on its basis, and suits only a comparison of the two places.", "clean_core": {"atoms_unlike_the_crystal's_by_common_neighbour_analysis_in_2.77_ang_of_line": {"hcp": 4, "other": 3}}, "at_the_core": {"ang_from_the_core's_middle": 4.8, "side": "away from the extra half-plane (stretched)", "clean_site's_Voronoi_volume_percent_over_the_crystal's": 2.7, "nearest_atoms": "12 Pt at 2.71–2.93 Å", "ang_off_its_site": 0.09, "host_atoms_that_moved_over_0.3_bonds": 0, "Lowdin_charge_e": 0.08, "moment_added_to_the_cell_muB": 0.0, "atoms": ["Hf 0.00 0.00 0.00", "Pt 0.99 -2.15 1.31", "Pt 0.01 0.05 2.73", "Pt 0.01 0.07 -2.75", "Pt -1.77 -2.12 -0.06", "Pt -0.82 2.29 -1.32", "Pt 0.97 -2.13 -1.49", "Pt 1.65 2.26 0.13", "Pt -0.82 2.28 1.44", "Pt -2.50 0.12 1.37", "Pt -2.48 0.12 -1.40", "Pt 2.55 0.08 -1.31", "Pt 2.54 0.08 1.46", "Pt -1.75 -2.10 2.71", "Pt 1.67 2.27 -2.63", "Pt -1.74 -2.10 -2.83", "Pt 1.65 2.26 2.92", "Pt -3.30 2.37 0.06", "Pt 3.55 -2.08 -0.01"]}, "in_the_perfect_crystal": {"nearest_atoms": "12 Pt at 2.75–2.77 Å", "ang_off_its_site": 0.01, "host_atoms_that_moved_over_0.3_bonds": 0, "Lowdin_charge_e": 0.02, "moment_added_to_the_cell_muB": 0.0, "atoms": ["Hf 0.00 0.00 0.00", "Pt 0.00 0.00 -2.75", "Pt 0.00 0.00 2.75", "Pt -1.59 -2.26 0.00", "Pt 1.59 2.26 0.00", "Pt 2.40 0.00 -1.38", "Pt -2.40 0.00 1.38", "Pt 0.80 -2.26 -1.38", "Pt -0.80 2.26 1.38", "Pt -0.80 2.26 -1.38", "Pt 0.80 -2.26 1.38", "Pt -2.40 0.00 -1.38", "Pt 2.40 0.00 1.39", "Pt -1.60 -2.26 2.77", "Pt 1.60 2.26 -2.77", "Pt -1.60 -2.26 -2.78", "Pt 1.60 2.26 2.78", "Pt -3.21 2.27 0.00", "Pt 3.21 -2.27 0.00"]}}, "run_times": ["PBEsol relaxation of the host alone in the dipole's cell, with a search for lower electronic states, in our DFT code (630 atoms): 167 s on one H200.", "a search of a defect's sites and shapes, with the learned potential PET-MAD, 2 runs (243 to 630 atoms): 117 to 196 s each on 16 vCPUs (AMD EPYC).", "PBEsol relaxation of the defect in the dipole's cell, with a search for lower electronic states, in our DFT code, 6 runs (630 atoms): 157 to 184 s each on one H100.", "PBEsol single point of the host alone in the dipole's cell, on a finer mesh, in our DFT code (630 atoms): 90 s on one H200.", "PBEsol single point of the defect in the dipole's cell, on a finer mesh, in our DFT code, 3 runs (630 atoms): 116 to 167 s each on one H100.", "r²SCAN single point of the defect in the dipole's cell, with a search for lower electronic states, in our DFT code (630 atoms): 277 s on one H100.", "r²SCAN single point of the host alone in the dipole's cell, with a search for lower electronic states, in our DFT code (630 atoms): 267 s on one H100.", "RPBE single point of the defect in the dipole's cell, with a search for lower electronic states, in our DFT code (630 atoms): 140 s on one H100.", "RPBE single point of the host alone in the dipole's cell, with a search for lower electronic states, in our DFT code (630 atoms): 136 s on one H100.", "PBEsol relaxation of the host alone in the perfect supercell, with a search for lower electronic states, in our DFT code (243 atoms): 576 s on 16 vCPUs (AMD EPYC).", "PBEsol relaxation of the defect in the perfect supercell, with a search for lower electronic states, in our DFT code (243 atoms): 33 s on one H100.", "PBEsol single point of the host alone in the perfect supercell, on a finer mesh, in our DFT code (243 atoms): 25 s on one H200.", "PBEsol single point of the defect in the perfect supercell, on a finer mesh, in our DFT code (243 atoms): 35 s on one H100.", "r²SCAN single point of the defect in the perfect supercell, with a search for lower electronic states, in our DFT code (243 atoms): 50 s on one H100.", "r²SCAN single point of the host alone in the perfect supercell, with a search for lower electronic states, in our DFT code (243 atoms): 1,167 s on 16 vCPUs (AMD EPYC).", "RPBE single point of the defect in the perfect supercell, with a search for lower electronic states, in our DFT code (243 atoms): 40 s on one H100.", "RPBE single point of the host alone in the perfect supercell, with a search for lower electronic states, in our DFT code (243 atoms): 668 s on 16 vCPUs (AMD EPYC)."]}